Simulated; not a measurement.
{"formula": "AuIr5S8", "space_group": "F-43m", "property": "band gap", "method": {"name": "HSE06, without phonons or spin–orbit coupling", "program": "dft", "known_error": "In our tests HSE06 and r²SCAN disagreed on which magnets are half-metals, as on Co₂MnSi and Co₂FeSi, and we have no test of one spin's gap against measurement."}, "notes": ["HSE06 exaggerates a metal's splitting of the spins, and can make a half-metal of one that really has no such gap, or no moments.", "The calculation keeps the crystal's symmetry, so it could miss a gap that needs orbitals or charges to order, or atoms to pair.", "Spin–orbit coupling, which is left out, can open a gap in a partly filled 4d or 5d shell.", "An atomic sphere holds only a third to three quarters of a 4d or 5d ion's spin.", "The remaining notes are on the crystal's structure and ground state.", "The magnetic orders were compared without spin–orbit coupling, which is strong on Ir, and can change which is lowest.", "r²SCAN can give a metal moments that are too large, or that the real one lacks, and can choose the wrong order."], "caution": "The crystal's structure or ground state is in some doubt; see the notes after the results.", "values": {"band_gap_eV": 0.0, "gap_of_one_spin_eV": 0.76, "sizes_of_the_largest_moments_within_atomic_spheres_μB": {"Ir": 0.94}}, "structure": {"cell": {"a": 9.966}, "sites": [["Au", "4a", 0, 0, 0], ["Ir", "4c", 0.25, 0.25, 0.25], ["Ir", "16e", 0.6259, 0.6259, 0.6259], ["S", "16e", 0.3852, 0.3852, 0.3852], ["S", "16e", 0.8602, 0.8602, 0.8602]], "relaxed_in": "r²SCAN", "starting_structure": "a guess, made by putting other elements into a known structure and scaling its cell"}, "ground_state": {"method": "r²SCAN", "program": "dft", "energy_above_hull_meV_per_atom": 135, "band_gap_eV": 0.0, "band_gap_with_spin_orbit_eV": 0.0, "magnetic_order": "ferromagnetic", "kind_of_order_is_decided_in_this_method": false}, "notes_on_the_results": {"notes": ["It is a half-metal in HSE06: the minority spin has a gap of 0.76 eV, with the Fermi level about 0.2 eV above the gap's lower edge.", "In r²SCAN it is a half-metal too.", "The remaining notes are on the crystal's structure and ground state.", "The magnetic order is undecided, since the lowest states are too close to rank with confidence.", "The Ir ions lie on a symmetry axis and, by a rough count from the net moment, may have their d level partly filled. Uniform strains that split it led to no clearly lower state, but no run started from a Jahn–Teller distortion that alternates from ion to ion. So r²SCAN could have missed a gap that needs such a distortion, or an order of the orbitals or charges."]}, "run_times": {"this_property": ["HSE06 single point with band energies, 2 runs (14 atoms, 4×4×4 k-mesh, bands at 1 k-point, spin-polarised): 70 s to 3.3 min each on 16 vCPUs (AMD EPYC).", "PBEsol+U single point, 4 runs (14 atoms, 2×2×2 k-mesh, spin-polarised): 7 to 11 s each on 4 vCPUs (AMD EPYC), summing to 35 s.", "PBEsol+U search for the lowest filling of the orbitals (14 atoms, 2×2×2 k-mesh, spin-polarised, light settings): 4 s on 4 vCPUs (AMD EPYC).", "Together these used 74 vCPU-minutes."]}}